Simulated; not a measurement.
{"series": "Ni in conducting nitrides, between the sites", "what_changes": "the host", "about": "These values are gathered from the members' own records, and the series may have further members that aren't given here. A pair of members is compared in the methods that have both. The methods disagree on it if two put it in opposite orders, each by more than any stated margin, and it's otherwise too close to tell if one is within that margin. Signs are counted likewise. A percentage is null where the mean size is within the margin. Agreement between methods doesn't show that they're right.", "quantities": [{"quantity": "the solution energy from the guest's element, in eV", "methods_and_checks": ["Calculated in the DFT code at 0 K, at r²SCAN's structures, which began from a learned potential's search. The other methods are single points. These solution energies haven't been checked against measurements."], "members": [{"member": "TiN", "r²SCAN": 6.12, "PBEsol": 6.07, "RPBE": 5.89, "optB86b-vdW": 6.04}, {"member": "Ti₂N", "r²SCAN": 2.55, "PBEsol": 2.44, "RPBE": 2.48, "optB86b-vdW": 2.29}, {"member": "ordered TiAlN₂", "r²SCAN": 6.25, "PBEsol": 6.0, "RPBE": 5.79, "optB86b-vdW": 5.96}, {"member": "ordered Ti₂CN", "r²SCAN": 5.24, "PBEsol": 5.24, "RPBE": 5.1, "optB86b-vdW": 5.23}, {"member": "hexagonal VN", "r²SCAN": 7.44, "PBEsol": 7.4, "RPBE": 7.14, "optB86b-vdW": 7.31}, {"member": "ZrN", "r²SCAN": 5.82, "PBEsol": 5.74, "RPBE": 5.71, "optB86b-vdW": 5.76}, {"member": "Nb₂N", "r²SCAN": 3.07, "PBEsol": 3.11, "RPBE": 3.15, "optB86b-vdW": 2.96}, {"member": "Nb₄N₃", "r²SCAN": 2.06, "PBEsol": 1.9, "RPBE": 2.03, "optB86b-vdW": 1.85}, {"member": "hexagonal NbN", "r²SCAN": 5.89, "PBEsol": 5.76, "RPBE": 5.75, "optB86b-vdW": 5.78}, {"member": "orthorhombic MoN", "note": "Its own record lists a doubt.", "r²SCAN": 4.81, "PBEsol": 4.34, "RPBE": 4.47, "optB86b-vdW": 4.44}, {"member": "tetragonal Mo₂N", "note": "Its own record lists a doubt.", "r²SCAN": 2.29, "PBEsol": 2.26, "RPBE": 2.17, "optB86b-vdW": 2.12}, {"member": "HfN", "note": "In its lowest form the guest has taken a host atom's site, and pushed that atom out.", "r²SCAN": 6.08, "PBEsol": 6.45, "RPBE": 5.84, "optB86b-vdW": 6.23}, {"member": "Ta₂N", "r²SCAN": 3.27, "PBEsol": 3.24, "RPBE": 3.27, "optB86b-vdW": 3.09}, {"member": "Ta₄N₅", "r²SCAN": 2.18, "PBEsol": 1.86, "RPBE": 2.19, "optB86b-vdW": 1.89}, {"member": "Ta₅N₆", "note": "Its own record lists a doubt.", "r²SCAN": 2.58, "PBEsol": 2.25, "RPBE": 2.6, "optB86b-vdW": 2.28}, {"member": "ordered Ta₄N₃", "note": "Its own record lists a doubt.", "r²SCAN": 2.43, "PBEsol": 2.2, "RPBE": 2.33, "optB86b-vdW": 2.17}, {"member": "ordered TiTaN₂", "r²SCAN": 5.54, "PBEsol": 5.93, "RPBE": 5.62, "optB86b-vdW": 5.79}, {"member": "ε-TaN", "note": "Its own record lists a doubt.", "r²SCAN": 5.69, "PBEsol": 5.61, "RPBE": 5.56, "optB86b-vdW": 5.5}, {"member": "θ-TaN", "r²SCAN": 6.62, "PBEsol": 6.3, "RPBE": 6.33, "optB86b-vdW": 6.35}, {"member": "NbO-type WN", "r²SCAN": 1.12, "PBEsol": 1.64, "RPBE": 1.8, "optB86b-vdW": 1.64}, {"member": "tetragonal W₂N", "note": "Its own record lists a doubt.", "r²SCAN": 3.27, "PBEsol": 2.89, "RPBE": 2.89, "optB86b-vdW": 2.84}], "agreement": {"margin": 0.05, "all methods": {"on_each_member's_sign": {"agree": 21, "disagree": 0}, "on_each_pair's_order": {"agree": 193, "disagree": 9, "too_close_to_tell": 8}}, "PBEsol against r²SCAN": {"on_each_member's_sign": {"agree": 21, "disagree": 0}, "on_each_pair's_order": {"agree": 195, "disagree": 8, "too_close_to_tell": 7}, "mean_difference": -0.0805, "mean_absolute_difference_as_percent_of_the_mean_size": 4.8, "mean_absolute_difference_in_changes_between_members_as_percent_of_their_mean_size": 12.8}, "RPBE against r²SCAN": {"on_each_member's_sign": {"agree": 21, "disagree": 0}, "on_each_pair's_order": {"agree": 200, "disagree": 3, "too_close_to_tell": 7}, "mean_difference": -0.105, "mean_absolute_difference_as_percent_of_the_mean_size": 4.4, "mean_absolute_difference_in_changes_between_members_as_percent_of_their_mean_size": 11.0}, "optB86b-vdW against r²SCAN": {"on_each_member's_sign": {"agree": 21, "disagree": 0}, "on_each_pair's_order": {"agree": 198, "disagree": 4, "too_close_to_tell": 8}, "mean_difference": -0.133, "mean_absolute_difference_as_percent_of_the_mean_size": 5.1, "mean_absolute_difference_in_changes_between_members_as_percent_of_their_mean_size": 10.5}}}, {"quantity": "the migration barrier as an interstitial, along the easiest direction, in eV", "methods_and_checks": ["Calculated in the DFT code at 0 K, at r²SCAN's structures, which began from a learned potential's search. The other methods are single points. Interstitials' barriers in compounds haven't been checked against measurements."], "members": [{"member": "TiN", "r²SCAN": 1.22, "PBEsol": 1.27, "RPBE": 1.1, "optB86b-vdW": 1.19}, {"member": "Ti₂N", "r²SCAN": 0.51, "PBEsol": 0.51, "RPBE": 0.49, "optB86b-vdW": 0.5}, {"member": "ordered TiAlN₂", "r²SCAN": 1.26, "PBEsol": 1.25, "RPBE": 1.18, "optB86b-vdW": 1.23}, {"member": "ordered Ti₂CN", "r²SCAN": 1.35, "PBEsol": 1.32, "RPBE": 1.21, "optB86b-vdW": 1.26}, {"member": "hexagonal VN", "r²SCAN": 2.88, "PBEsol": 3.12, "RPBE": 2.85, "optB86b-vdW": 2.96}, {"member": "ZrN", "r²SCAN": 0.45, "PBEsol": 0.56, "RPBE": 0.42, "optB86b-vdW": 0.5}, {"member": "Nb₂N", "r²SCAN": 1.58, "PBEsol": 1.52, "RPBE": 1.44, "optB86b-vdW": 1.5}, {"member": "Nb₄N₃", "note": "Its own record lists a doubt.", "r²SCAN": 3.54, "PBEsol": 3.7, "RPBE": 3.38, "optB86b-vdW": 3.63}, {"member": "hexagonal NbN", "r²SCAN": 4.03, "PBEsol": 3.89, "RPBE": 3.61, "optB86b-vdW": 3.8}, {"member": "orthorhombic MoN", "note": "Its own record lists a doubt.", "r²SCAN": 2.47, "PBEsol": 2.65, "RPBE": 2.2, "optB86b-vdW": 2.45}, {"member": "tetragonal Mo₂N", "note": "Its own record lists a doubt.", "r²SCAN": 2.02, "PBEsol": 2.23, "RPBE": 2.05, "optB86b-vdW": 2.19}, {"member": "HfN", "note": "In its lowest form the guest has taken a host atom's site, and pushed that atom out.", "r²SCAN": 0.89, "PBEsol": 0.52, "RPBE": 0.88, "optB86b-vdW": 0.64}, {"member": "Ta₂N", "r²SCAN": 2.1, "PBEsol": 2.01, "RPBE": 1.94, "optB86b-vdW": 1.98}, {"member": "Ta₄N₅", "r²SCAN": 4.83, "PBEsol": 5.41, "RPBE": 4.74, "optB86b-vdW": 5.16}, {"member": "Ta₅N₆", "note": "Its own record lists a doubt.", "r²SCAN": 3.17, "PBEsol": 3.52, "RPBE": 3.0, "optB86b-vdW": 3.29}, {"member": "ordered Ta₄N₃", "note": "Its own record lists a doubt.", "r²SCAN": 4.04, "PBEsol": 4.37, "RPBE": 3.95, "optB86b-vdW": 4.17}, {"member": "ordered TiTaN₂", "r²SCAN": 0.9, "PBEsol": 0.83, "RPBE": 0.7, "optB86b-vdW": 0.78}, {"member": "ε-TaN", "note": "Its own record lists a doubt.", "r²SCAN": 1.9, "PBEsol": 1.7, "RPBE": 1.7, "optB86b-vdW": 1.8}, {"member": "θ-TaN", "r²SCAN": 4.36, "PBEsol": 4.29, "RPBE": 3.97, "optB86b-vdW": 4.16}, {"member": "NbO-type WN", "note": "Its own record lists a doubt.", "r²SCAN": 5.95, "PBEsol": 5.44, "RPBE": 5.2, "optB86b-vdW": 5.34}, {"member": "tetragonal W₂N", "note": "Its own record lists a doubt.", "r²SCAN": 2.28, "PBEsol": 2.57, "RPBE": 2.32, "optB86b-vdW": 2.5}], "agreement": {"margin": 0.05, "all methods": {"on_each_member's_sign": {"agree": 21, "disagree": 0}, "on_each_pair's_order": {"agree": 198, "disagree": 4, "too_close_to_tell": 8}}, "PBEsol against r²SCAN": {"on_each_member's_sign": {"agree": 21, "disagree": 0}, "on_each_pair's_order": {"agree": 200, "disagree": 2, "too_close_to_tell": 8}, "mean_difference": 0.0452, "mean_absolute_difference_as_percent_of_the_mean_size": 7.8, "mean_absolute_difference_in_changes_between_members_as_percent_of_their_mean_size": 16.3}, "RPBE against r²SCAN": {"on_each_member's_sign": {"agree": 21, "disagree": 0}, "on_each_pair's_order": {"agree": 203, "disagree": 2, "too_close_to_tell": 5}, "mean_difference": -0.162, "mean_absolute_difference_as_percent_of_the_mean_size": 6.8, "mean_absolute_difference_in_changes_between_members_as_percent_of_their_mean_size": 10.5}, "optB86b-vdW against r²SCAN": {"on_each_member's_sign": {"agree": 21, "disagree": 0}, "on_each_pair's_order": {"agree": 202, "disagree": 1, "too_close_to_tell": 7}, "mean_difference": -0.0333, "mean_absolute_difference_as_percent_of_the_mean_size": 6.0, "mean_absolute_difference_in_changes_between_members_as_percent_of_their_mean_size": 12.4}}}]}